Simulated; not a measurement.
{"formula": "Ti3Pt4Si4", "space_group": "Immm", "property": "magnetic ground state among collinear orders", "method": {"name": "r²SCAN", "program": "dft", "known_error": "On metals with no moment on V to Ni or in an f shell in our tests, it told rightly whether a magnet has a net moment or is an antiferromagnet in 4 of 7, gave moments to 7 of 18 that have no magnetic order, and made weak magnets' moments several times too large. Its competing phases and elements may have used any of our builds. Put on one zero, their energies agreed within 0.13 meV per atom in nine of ten, but about one magnetic run in fifty ended in another state."}, "notes": ["The moments are spins alone, and a site's is that within a sphere whose radius is about 0.4 of its atom's shortest bond.", "A label such as Ti1 counts that element's sites, in the structure's order.", "The values with spin–orbit coupling rest on a further run, with no atom moved and the spins started along c. All the others leave it out.", "r²SCAN can give a metal moments that are too large, or that the real one lacks, and can choose the wrong order."], "caution": "Some of these results are doubtful; see the notes after them.", "structure": {"cell": {"a": 3.88, "b": 6.793, "c": 12.68}, "sites": [["Ti", "2a", 0, 0, 0], ["Ti", "4j", 0.5, 0, 0.3864], ["Pt", "8l", 0, 0.2942, 0.3291], ["Si", "4h", 0, 0.1779, 0.5], ["Si", "4i", 0, 0, 0.218]], "relaxed_in": "r²SCAN", "starting_structure": "a guess, made by putting other elements into a known structure and scaling its cell"}, "values": {"magnetic_order": "antiferromagnetic", "kind_of_order_is_decided_in_this_method": true, "net_moment_μB_per_formula_unit": 0.0, "site_moments_μB": {"Ti1": [0.91, -0.91], "Ti2": [0.08, -0.08]}, "with_spin_orbit": {"sizes_of_spin_moments_μB": {"Ti": {"from": 0.08, "to": 0.9}}}, "without_it_on_the_same_k_points": {"sizes_of_spin_moments_μB": {"Ti": {"from": 0.08, "to": 0.9}}}, "list_of_orders": [{"order": "the ground state's order (spins opposed in all of the Ti1–Ti1 pairs at 3.88 Å, none at 6.80 Å and half at 7.45 Å)", "energy_meV_per_magnetic_atom": -27}, {"order": "spins opposed in all of the Ti1–Ti1 pairs at 3.88 Å, all at 6.80 Å and half at 7.45 Å", "energy_meV_per_magnetic_atom": -27}, {"order": "spins opposed in none of the Ti1–Ti1 pairs at 3.88 Å, none at 6.80 Å and all at 7.45 Å", "energy_meV_per_magnetic_atom": -3.3}, {"order": "parallel spins", "energy_meV_per_magnetic_atom": 0}]}, "ground_state": {"method": "r²SCAN", "program": "dft", "energy_above_hull_meV_per_atom": 99}, "notes_on_the_results": {"notes": ["By their coarse meshes of k-points, the list's energies can be several meV off.", "Spins are opposed in all of the Ti1–Ti1 pairs at 3.88 Å. The spins form alternating (101) layers, 3.7 Å apart.", "This is the lowest state found from six collinear starts. The list's distances and energies, per magnetic atom, are from rougher runs with fewer k-points, on the structure relaxed from parallel spins. With the two compared states relaxed and with the full k-points, this state lies 25 meV per magnetic atom below parallel spins. The list leaves out further states, from +16.9 up. The atoms that count as magnetic here are 1/3 of the Ti."]}}